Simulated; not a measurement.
{"property": "how strain changes a point defect's energies", "host": "monoclinic HfO2", "formula": "HfO2", "defect": "F on a site of O paired with N on a site of O", "symbol": "F_O–N_O", "method": "Plane-wave PAW DFT, in a supercell of 144 sites with one k-point away from Γ, Gaussian smearing of 0.01 eV and no symmetry, at 0 K and without vibrations, dispersion or spin–orbit coupling. Each charge starts from its own lowest site, structure and spin, which a search of many sites, rebonded shapes and random moves had found in r²SCAN and HSE06, without strain and with an older build. HSE06 relaxed the atoms to 0.005 eV/Å without strain, and to 0.01 at each strain of the series. DD-r²SCAN and r²SCAN each moved the atoms again, without strain. Each method has its own lattice and elastic constants, and its cutoff's middle is 510 eV in HSE06, 570 eV in DD-r²SCAN and 570 eV in r²SCAN. DD-r²SCAN is a dielectric-dependent global hybrid on r²SCAN, whose 22.0% of exact exchange is the inverse of r²SCAN's optical permittivity. Each relaxed cell was searched for lower electronic states, with an open shell's net spin held. A strained one starts from the unstrained structure and magnetic order, so another form may come lower under strain. Dipoles come from the stress less the perfect supercell's, averaged over the defect's own symmetry. Charged formation energies have Kumagai and Oba's correction, with r²SCAN's static permittivity and its slope in the strain. Their dipoles take the band edge's own slope, in place of the program's estimated offset.", "known_error": "Against measurements, and as a share of their mean size, HSE06 missed the volumes of 12 dopants in Si, Ge, GaAs and diamond by 20% on average, the pressure shifts of 16 levels in Si, Ge, GaAs and InP by 19%, and the traceless dipoles of 6 defects in Si and diamond by 26%, with every clear sign right. Most of those levels' shifts are largely the band's own. No other host was checked, and so no oxide or nitride.", "definitions": "Strain and stress are positive in tension. The conventional cell's a lies along x and its b in the plane of x and y, and tensors are listed as xx, yy, zz, yz, xz and xy. The elastic dipole is minus the formation energy's slope in the strain, with the atoms' chemical potentials fixed. The relaxation volume is that energy's slope in the pressure, where 1 Å³ is 6.24 meV/GPa. It's the crystal's change of volume at a fixed number of sites. An atom's listed neighbours are only its nearest, and may leave out bonds that are over about a tenth longer. A charged defect's values depend on where its electrons go, and have the Fermi level tied to the valence band's top unless they name the conduction band. Where a strain splits either edge, dipoles and slopes take its mean, while the series takes the highest valence state and the lowest conduction one. Under biaxial strain the crystal is a film on the named plane with a free face, and under uniaxial stress a bar along the named direction with free sides, both by linear elasticity. The values hold only for the printed form and its copies under the host's symmetry. Any form on an unlike site or along an unlike bond wasn't strained, though it can lie close in energy and have slopes of the other sign.", "notes": ["At the charge +3: In the search this pair lay above its separated parts at every Fermi level, so it isn't bound, and would last only while they can't move.", "By the search it can also take the charge +5 and +6, at which it wasn't strained.", "All the methods share a supercell and k-point that needn't have the host's symmetry. Where an unpaired electron has nearly equal orbitals to choose from, that can pick one or turn the dipole.", "In HSE06 the charge -1 has a carrier that is only weakly bound, and spreads over many atoms. Its dipole's shape and axis may follow the supercell and its k-point, so those, its slopes and its series away from pure pressure are unreliable in every method."], "host_crystal": {"space_group": "P2_1/c", "a_b_c_Å": {"HSE06": [5.127, 5.174, 5.302], "DD-r²SCAN": [5.102, 5.164, 5.274], "r²SCAN": [5.113, 5.182, 5.295]}, "β_in_HSE06_degrees": 99.6, "volume_per_atom_Å3": {"HSE06": 11.56, "DD-r²SCAN": 11.42, "r²SCAN": 11.53}, "bulk_modulus_GPa": {"HSE06": 209, "DD-r²SCAN": 202, "r²SCAN": 195}, "elastic_constants_in_HSE06_GPa": {"C11": 358, "C12": 180, "C13": 107, "C15": 45, "C22": 421, "C23": 174, "C25": -9, "C33": 305, "C35": 2, "C44": 97, "C46": -11, "C55": 101, "C66": 141}, "band_gap_eV": {"HSE06": 5.72, "DD-r²SCAN": 6.59, "r²SCAN": 4.59}, "gap_under_pressure_meV_per_GPa": {"HSE06": 0.4, "DD-r²SCAN": 7.8, "r²SCAN": 5.4}, "dipole_to_add_per_unit_charge_for_the_conduction_band_in_HSE06_eV": [0.9, 1.7, -2.1, 0.0, -2.7, 0.0]}, "states": [{"charge": 3, "net_spin_μB": 1, "structure_in_HSE06": {"point_group_within_0.04_Å": "1", "in_words": "One F has 2 Hf at 2.17 Å, 1 Hf at 2.40 Å and 1 O at 2.51 Å, and lies 0.21 Å from a site of O, which in the perfect crystal has 3 neighbours at a mean 2.08 Å. One N has 1 O at 1.38 Å and 2 Hf at 2.14 to 2.23 Å, and lies 0.92 Å from a site of O, which in the perfect crystal has 3 neighbours at a mean 2.08 Å. The host's other largest moves are O by 0.62 Å. The largest moments, in μB, are 0.67 on N and 0.14 on O.", "nearest_atoms_Å": ["F 0.20 0.42 -1.66", "N -0.20 -0.39 1.66", "O -0.37 0.03 2.97", "Hf -1.55 1.27 1.46", "Hf -1.08 -1.26 -1.20", "Hf 2.05 1.57 -1.53", "Hf 1.63 -1.55 1.14", "Hf -0.56 1.14 -3.82", "O -1.99 -0.06 -2.78"]}, "Bader_charges_and_volumes_in_HSE06": "F -0.82 e and 12.2 Å³; N -0.52 e and 11.7 Å³; the perfect host's Hf +2.77 e and 9.8 Å³; the perfect host's O -1.39 e and 12.5 Å³", "elastic_dipole_eV": {"HSE06": [3.1, 9.7, 9.5, -2.2, 6.2, 1.3], "DD-r²SCAN": [2.0, 10.1, 7.2, -2.3, 6.5, 1.0], "r²SCAN": [2.7, 9.8, 7.5, -2.2, 6.1, 1.2]}, "relaxation_volume_Å3": {"HSE06": 4.5, "DD-r²SCAN": 2.8, "r²SCAN": 3.5}, "relaxation_volume_with_the_Fermi_level_at_the_conduction_band_Å3": {"HSE06": 4.7, "DD-r²SCAN": 6.5, "r²SCAN": 6.1}, "slopes_of_the_formation_energy": {"meV_per_%_of_biaxial_strain": {"(0 0 1)": {"HSE06": -19, "DD-r²SCAN": -33, "r²SCAN": -34}}, "meV_per_%_of_strain_under_uniaxial_stress": {"[1 0 0]": {"HSE06": 48, "DD-r²SCAN": 59, "r²SCAN": 49}}}}, {"charge": 0, "net_spin_μB": 0, "structure_in_HSE06": {"point_group_within_0.1_Å": "1", "in_words": "One F has 3 Hf at 2.11 to 2.31 Å, and lies on a site of O, which in the perfect crystal has 3 neighbours at a mean 2.08 Å. One N has 4 Hf at 2.11 to 2.19 Å, and lies on a site of O, which in the perfect crystal has 4 neighbours at a mean 2.20 Å.", "nearest_atoms_Å": ["N -1.17 -0.22 -0.46", "F 1.17 0.20 0.44", "Hf 2.88 1.41 0.70", "Hf 0.24 0.92 -1.54", "Hf -1.91 -1.65 -1.87", "Hf -0.25 -1.33 1.15", "Hf -2.32 1.27 0.65"]}, "Bader_charges_and_volumes_in_HSE06": "F -0.82 e and 11.3 Å³; N -1.80 e and 13.7 Å³", "elastic_dipole_eV": {"HSE06": [3.3, 1.9, 1.8, -1.0, -0.2, 2.2], "DD-r²SCAN": [3.6, 2.0, 2.4, -0.9, -0.3, 2.2], "r²SCAN": [3.4, 1.9, 2.1, -0.9, -0.2, 2.2]}, "relaxation_volume_Å3": {"HSE06": 1.9, "DD-r²SCAN": 2.3, "r²SCAN": 2.2}, "slopes_of_the_formation_energy": {"meV_per_%_of_biaxial_strain": {"(0 0 1)": {"HSE06": -36, "DD-r²SCAN": -34, "r²SCAN": -34}}, "meV_per_%_of_strain_under_uniaxial_stress": {"[1 0 0]": {"HSE06": -24, "DD-r²SCAN": -28, "r²SCAN": -26}}}}, {"charge": -1, "net_spin_μB": 1, "structure_in_HSE06": {"point_group_within_0.04_Å": "1", "in_words": "One F has 3 Hf at 2.17 to 2.29 Å, 1 O at 2.52 Å and 1 N at 2.54 Å, and lies on a site of O, which in the perfect crystal has 3 neighbours at a mean 2.08 Å. One N has 4 Hf at 2.11 to 2.19 Å, and lies on a site of O, which in the perfect crystal has 4 neighbours at a mean 2.20 Å. The largest moments, in μB, are 0.31 on Hf.", "nearest_atoms_Å": ["N -1.16 -0.24 -0.47", "F 1.16 0.21 0.45", "Hf 0.25 0.90 -1.54", "Hf -1.89 -1.67 -1.88", "Hf -0.23 -1.34 1.14", "Hf 2.92 1.47 0.66", "Hf -2.31 1.25 0.65", "O 2.03 1.96 -1.16"]}, "Bader_charges_and_volumes_in_HSE06": "F -0.82 e and 11.4 Å³; N -1.80 e and 13.7 Å³", "elastic_dipole_eV": {"HSE06": [7.9, 1.9, 2.8, 0.0, -3.2, 0.1], "DD-r²SCAN": [9.0, 1.6, 5.2, 0.2, -3.7, -0.2], "r²SCAN": [8.0, 1.8, 3.9, 0.0, -3.2, 0.3]}, "relaxation_volume_Å3": {"HSE06": 4.1, "DD-r²SCAN": 6.0, "r²SCAN": 5.1}, "relaxation_volume_with_the_Fermi_level_at_the_conduction_band_Å3": {"HSE06": 4.0, "DD-r²SCAN": 4.7, "r²SCAN": 4.2}, "slopes_of_the_formation_energy": {"meV_per_%_of_biaxial_strain": {"(0 0 1)": {"HSE06": -83, "DD-r²SCAN": -68, "r²SCAN": -72}}, "meV_per_%_of_strain_under_uniaxial_stress": {"[1 0 0]": {"HSE06": -83, "DD-r²SCAN": -99, "r²SCAN": -86}}}}], "levels": [{"transition": "(+3/0)", "notes": ["These charges' lowest forms are different centres, on unlike sites, along unlike axes or with their parts exchanged. So this level and its shifts hold only if the defect can move from one to the other."], "above_the_valence_band_eV": {"HSE06": 1.5, "DD-r²SCAN": 1.9, "r²SCAN": 0.7}, "growth_of_its_distance_from_the_valence_band_meV_per_GPa": {"HSE06": -5, "DD-r²SCAN": -1, "r²SCAN": -3}, "growth_of_its_distance_from_the_conduction_band_meV_per_GPa": {"HSE06": 6, "DD-r²SCAN": 9, "r²SCAN": 8}}, {"transition": "(0/-1)", "notes": ["In r²SCAN it lies outside the gap."], "above_the_valence_band_eV": {"HSE06": 5.66, "DD-r²SCAN": 6.21, "r²SCAN": 4.8}, "growth_of_its_distance_from_the_valence_band_meV_per_GPa": {"HSE06": 14, "DD-r²SCAN": 23, "r²SCAN": 18}, "growth_of_its_distance_from_the_conduction_band_meV_per_GPa": {"HSE06": -13, "DD-r²SCAN": -15, "r²SCAN": -13}}], "agreement_of_the_methods": "Each of the defect's volumes and slopes has 3 methods. Of the 15 that aren't close to zero, they agree on every sign, and their range is a median 19% of the largest size. They differ on the order of the charges' volumes.", "series_in_HSE06": {"hydrostatic_pressure": {"volume_change_%": [-1.5, 0.0, 1.5], "pressure_GPa": [3.05, 0.0, -3.16], "band_gap_eV": [5.732, 5.718, 5.723], "charge_+3": {"change_in_formation_energy_meV": [73, 0, -108], "the_same_at_the_conduction_band_meV": [114, 0, -94], "mean_distance_from_F_to_its_3_nearest_Hf_Å": [2.24, 2.246, 2.254], "mean_distance_from_N_to_its_1_nearest_O_Å": [1.376, 1.377, 1.379]}, "charge_0": {"change_in_formation_energy_meV": [41, 0, -34], "mean_distance_from_F_to_its_3_nearest_Hf_Å": [2.198, 2.207, 2.219], "mean_distance_from_N_to_its_4_nearest_Hf_Å": [2.139, 2.15, 2.162]}, "charge_-1": {"change_in_formation_energy_meV": [95, 0, -67], "mean_distance_from_F_to_its_3_nearest_Hf_Å": [2.208, 2.217, 2.229], "mean_distance_from_N_to_its_4_nearest_Hf_Å": [2.138, 2.149, 2.16]}, "(+3/0)_between_different_centres_above_the_valence_band_eV": [1.486, 1.497, 1.522], "(0/-1)_above_the_valence_band_eV": [5.714, 5.66, 5.627]}, "biaxial_strain_on_(0 0 1)": {"strain_%": [-2.0, -1.0, 0.0, 1.0, 2.0], "stress_GPa": [-8.91, -4.41, 0.0, 4.24, 8.28], "volume_change_per_unit_strain": 1.08, "band_gap_eV": [5.882, 5.782, 5.718, 5.67, 5.63], "rise_of_the_valence_top_beyond_its_mean_slope_meV": [-37, -8, 0, -7, -28], "charge_+3": {"change_in_formation_energy_meV": [-93, -9, 0, -44, -134], "the_same_at_the_conduction_band_meV": [398, 182, 0, -189, -399], "mean_distance_from_F_to_its_3_nearest_Hf_Å": [2.22, 2.234, 2.246, 2.258, 2.268], "mean_distance_from_N_to_its_1_nearest_O_Å": [1.374, 1.376, 1.377, 1.379, 1.379]}, "charge_0": {"change_in_formation_energy_meV": [75, 37, 0, -36, -72], "mean_distance_from_F_to_its_3_nearest_Hf_Å": [2.191, 2.198, 2.207, 2.218, 2.229], "mean_distance_from_N_to_its_4_nearest_Hf_Å": [2.138, 2.144, 2.15, 2.157, 2.163]}, "charge_-1": {"change_in_formation_energy_meV": [185, 86, 0, -80, -157], "mean_distance_from_F_to_its_3_nearest_Hf_Å": [2.201, 2.208, 2.217, 2.227, 2.238], "mean_distance_from_N_to_its_4_nearest_Hf_Å": [2.136, 2.142, 2.149, 2.155, 2.162]}, "(+3/0)_between_different_centres_above_the_valence_band_eV": [1.553, 1.512, 1.497, 1.5, 1.518], "(0/-1)_above_the_valence_band_eV": [5.771, 5.709, 5.66, 5.616, 5.575]}, "uniaxial_stress_along_[1 0 0]": {"strain_%": [-1.0, 0.0, 1.0], "stress_GPa": [-2.48, 0.0, 2.59], "volume_change_per_unit_strain": 0.49, "band_gap_eV": [5.737, 5.718, 5.7], "charge_+3": {"change_in_formation_energy_meV": [-49, 0, 40], "the_same_at_the_conduction_band_meV": [8, 0, -15], "mean_distance_from_F_to_its_3_nearest_Hf_Å": [2.246, 2.246, 2.247], "mean_distance_from_N_to_its_1_nearest_O_Å": [1.376, 1.377, 1.378]}, "charge_0": {"change_in_formation_energy_meV": [24, 0, -24], "mean_distance_from_F_to_its_3_nearest_Hf_Å": [2.205, 2.207, 2.21], "mean_distance_from_N_to_its_4_nearest_Hf_Å": [2.148, 2.15, 2.152]}, "charge_-1": {"change_in_formation_energy_meV": [85, 0, -82], "mean_distance_from_F_to_its_3_nearest_Hf_Å": [2.216, 2.217, 2.22], "mean_distance_from_N_to_its_4_nearest_Hf_Å": [2.147, 2.149, 2.151]}, "(+3/0)_between_different_centres_above_the_valence_band_eV": [1.521, 1.497, 1.476], "(0/-1)_above_the_valence_band_eV": [5.721, 5.66, 5.602]}}, "run_times": ["HSE06 relaxation and search for lower states of the perfect supercell, in the DFT code (144 atoms): 42 s on one H200.", "HSE06 relaxation and search for lower states, in the DFT code, 3 runs (144 atoms): 48 to 54 s each on one H200.", "HSE06 relaxations and searches for lower states under strain of the perfect supercell, in the DFT code, 2 runs (144 atoms): 76 to 92 s each on one H200.", "HSE06 relaxations and searches for lower states under strain of the perfect supercell, in the DFT code (144 atoms): 138 s on one H100.", "HSE06 relaxations and searches for lower states under strain, in the DFT code, 3 runs (144 atoms): 289 to 297 s each on one H200.", "DD-r²SCAN relaxation and search for lower states of the perfect supercell, in the DFT code (144 atoms): 56 s on one H200.", "DD-r²SCAN relaxation and search for lower states, in the DFT code, 3 runs (144 atoms): 58 to 75 s each on one H200.", "r²SCAN relaxation and search for lower states of the perfect supercell, in the DFT code (144 atoms): 178 s on 16 vCPUs (AMD EPYC).", "r²SCAN relaxation and search for lower states, in the DFT code, 3 runs (144 atoms): 235 to 370 s each on 16 vCPUs (AMD EPYC)."]}